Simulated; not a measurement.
{"reaction": "SiH2Cl2 + AlCl3 → SiHCl3 + AlHCl2", "what": "Exchange of ligands in the gas: H on Si changes places with Cl on the Al of AlCl3.", "about": "One reaction of two uncharged molecules in the gas. The first is a precursor for atomic layer or chemical vapour deposition, a fragment of one or the product of its earlier exchanges, and the other a co-reactant, etchant, by-product or radical that it may meet. Such reactions run where doses overlap, and are only analogues of those on a surface. The reaction was listed by rule, so the same pair may react faster in another way, and its molecules may never have been made. Each is taken as a monomer, though some, such as BH3 and many of Al's, dimerise. Formulas show which atoms are joined, and no multiple bonds.", "method": {"program": "PySCF 2.15.1, in Gaussian basis sets with density fitting. Elements beyond Kr have scalar-relativistic core potentials, and lighter ones no relativity.", "search": "The learned potential OrbMol-v2 searched each molecule's shapes, conformers and spins. It sought the path from random guesses with the bonds half made, and by drawing the free molecules together, and followed each saddle down on both sides. Isomers of one complex are taken to interconvert freely.", "structures": "The lowest few forms of each molecule and the lowest path's saddles were relaxed in ωB97X-D3(BJ), in def2-TZVP with def2-SVP on C and H. So were that path's intermediates, and the reactants' complex and the deepest one where the potential binds them by over 34 kJ/mol, in one whole spin. That functional also gave the harmonic vibrations (by finite differences), the dipoles, the Mayer bond orders and the Hirshfeld charges, whose free atoms are spherical, spin-restricted Hartree–Fock ones.", "energies": "Single points on those structures in def2-TZVPD, with no counterpoise correction. ωB97M-V is the main method, and each molecule has the spin that is lowest in it. Open shells are unrestricted, and so is a singlet saddle, pair's complex or molecule with a partly filled d shell, where ωB97X-D3(BJ) finds that lower. Those states were tested for stability only in that functional, from which the others start. The d⁰ molecules of Cr, Ru and Os were tested too, unless a doubt says otherwise, but are taken as open shells only where all four functionals prefer that by 8 kJ/mol or more, since exact exchange favours it. Other singlet molecules are restricted and untested. r²SCAN has no exact exchange, and usually puts barriers too low. Spin–orbit coupling is left out, but for the levels of free O, OH and halogen atoms, which are from separate first-order PBE0 runs in our DFT code.", "CCSD(T)": "On restricted Hartree–Fock orbitals with a frozen core, in def2-TZVPP, plus MP2's change on going to def2-QZVPP. It isn't extrapolated to a complete basis. Transition metals' outer s and p shells, and the d shells of Ga to Br and In to I, are correlated in these valence bases with no counterpoise correction, which overbinds their saddles and complexes (by up to 26 kJ/mol, or 39%, in a few tests in MP2).", "thermal_terms": "Ideal gases at 1 bar, of rigid rotors with unscaled harmonic vibrations, each in one conformer. The entropy of modes under about 100 cm⁻¹ is damped by Grimme's formula. All the methods share these terms.", "rates": "Transition-state theory from the free reactants over each saddle, with Eckart's tunnelling. That is in series with their meeting, as hard spheres 5 Å across, and with the products' parting, by detailed balance with such a meeting (or for a single product, with its falling apart at kT/h). They're forward rates, in the limit of high pressure, with any complex in a steady state. An error of 10 kJ/mol changes one eightfold at 300 °C. The shared entropies' error can be tenfold too, and isn't in the spread."}, "known_errors": ["Against measurements on small molecules, ωB97M-V missed three of our five marks. Its reaction enthalpies are off by 7 kJ/mol on average (8%) in 27 cases with no transition metal, which passed, and by 20 (24%) in 14 with one, which missed. Its 16 rates of abstraction are off threefold on average, which passed. Its 12 other rates are off twentyfold, and their changes between like cases by 106%, which missed. The worst are its only two of transition metals: Ti(NMe2)4 with NH3 is ten million times too slow, for no known reason, and Fe(CO)4 with H2, which changes spin, 20,000 times too fast. Its 20 activation energies are off by 7 kJ/mol (42%), which missed. In that order CCSD(T), which lacks that Ti case, is off by 6%, 16%, elevenfold, eightfold and 21%. Four more cases have no calculated rate. Nearly all the rates are of silanes and germanes, and none is of Mo, W, Ru, Rh or Ir, nor of an exchange between centres, a silylation, an addition to an oxo or a transfer of O.", "In 47 random cases with a rate, most of them small, a separate search from other random starts gave one over ten times higher in 1 (2%), by 300,000 times, and over ten times lower in 2.", "DFT refines only the potential's lowest saddle for a stage, unless that fails. "], "molecules": {"SiH2Cl2": {"spin": "singlet", "reacting_bonds": ["Si–H 1.47 Å, order 0.94"], "charges_e": ["Si +0.35"], "dipole_D": 1.23, "symmetry_number": 2}, "AlCl3": {"spin": "singlet", "reacting_bonds": ["Al–Cl 2.07 Å, order 1.27"], "charges_e": ["Al +0.54"], "dipole_D": 0.0, "symmetry_number": 6}, "SiHCl3": {"spin": "singlet", "reacting_bonds": ["Si–Cl 2.03 Å, order 1.22"], "charges_e": ["Si +0.35"], "dipole_D": 0.83, "symmetry_number": 3}, "AlHCl2": {"spin": "singlet", "reacting_bonds": ["Al–H 1.56 Å, order 0.96"], "charges_e": ["Al +0.54"], "dipole_D": 1.08, "symmetry_number": 2}}, "reaction_enthalpy_at_298_K_kJ_mol": {"ωB97M-V": 49.5, "PW6B95-D3(BJ)": 50.9, "PBE0-D3(BJ)": 50.3, "r²SCAN-D4": 52.9, "CCSD(T)": 54.5, "range": "5.0 kJ/mol, 10% of their mean size", "signs": "agree"}, "of_which_zero_point_kJ_mol": -3.3, "reaction_entropy_at_298_K_J_mol_K": 2.6, "ωB97M-V_reaction_free_energy_at_1_bar_kJ_mol": {"100 °C": 48.5, "200 °C": 48.1, "300 °C": 47.6, "400 °C": 47.0}, "paths": [{"whole_spin": "singlet", "tries": 216, "path": "The lowest found. A lower one may exist.", "stages": [{"saddle_between": "the reactants' complex and the products' complex, by descents in DFT", "imaginary_mode_cm-1": "148i", "enthalpy_over_the_free_reactants_at_298_K_kJ_mol": {"ωB97M-V": 63.7, "PW6B95-D3(BJ)": 55.7, "PBE0-D3(BJ)": 51.7, "r²SCAN-D4": 57.7, "CCSD(T)": 71.7, "range": "20.0 kJ/mol, 33% of their mean size", "signs": "agree"}, "of_which_zero_point_kJ_mol": 2.8, "entropy_at_298_K_J_mol_K": -169.4, "parting": ["Si–H 1.95 Å, order 0.29", "Al–Cl 2.32 Å, order 0.56"], "forming": ["Si–Cl 2.17 Å, order 0.84", "Al–H 1.60 Å, order 0.65"], "other_bonds_between_the_two": ["Si–Al 2.96 Å, order 0.15"], "charge_on_the_first_reactants_atoms_e": 0.0, "structure_Å": "Cl 0.00 0.00 0.00; Si 0.75 -1.63 -0.95; H -0.47 -2.38 -1.30; H 2.41 -0.79 -0.37; Cl 1.69 -1.46 -2.74; Al 3.25 -1.71 0.63; Cl 3.22 -1.08 2.62; Cl 4.95 -2.58 -0.19; Cl 1.50 -3.20 0.35"}], "lowest_complexes_found": [{"what": "the reactants' complex", "enthalpy_over_the_free_reactants_at_298_K_kJ_mol": {"ωB97M-V": -43.8, "PW6B95-D3(BJ)": -45.8, "PBE0-D3(BJ)": -45.9, "r²SCAN-D4": -41.8, "range": "4.1 kJ/mol, 9% of their mean size", "signs": "agree"}, "entropy_at_298_K_J_mol_K": -147.3, "parting": ["Si–H 1.47 Å, order 0.94", "Al–Cl 2.11 Å, order 1.11"], "forming": ["Si–Cl 3.27 Å, order 0.08", "Al–H 3.27 Å, order 0.00"], "other_bonds_between_the_two": ["Cl–Al 2.42 Å, order 0.47"], "charge_on_the_first_reactants_atoms_e": 0.24}]}], "rates": {"°C": [100, 200, 300, 400], "log10_rate_constant_cm3_per_molecule_and_s": {"ωB97M-V": [-24.3, -22.3, -21.0, -20.1], "PW6B95-D3(BJ)": [-23.2, -21.4, -20.3, -19.5], "PBE0-D3(BJ)": [-22.6, -21.0, -19.9, -19.1], "r²SCAN-D4": [-23.4, -21.7, -20.5, -19.6], "CCSD(T)": [-25.4, -23.2, -21.7, -20.7], "range": [2.8, 2.2, 1.8, 1.6]}, "ωB97M-V_log10_chance_per_collision": [-14.7, -12.8, -11.6, -10.7], "ωB97M-V_limited_at_300_°C_by": "a saddle", "ωB97M-V_tunnelling_factor_at_the_highest_saddle": [1.0, 1.0, 1.0, 1.0]}, "run_times": ["search over shapes, conformers and spins, with the learned potential OrbMol-v2, 4 runs (4 to 5 atoms): 13 to 15 s each on 4 vCPUs (AMD EPYC, Intel Xeon).", "ωB97X-D3(BJ) relaxations and vibrations, and single points in four functionals, in PySCF, 3 runs (4 to 5 atoms): 53 to 68 s each on 4 vCPUs (AMD EPYC).", "ωB97X-D3(BJ) relaxations and vibrations, and single points in four functionals, in PySCF (5 atoms): 83 s on 8 vCPUs (Intel Xeon).", "search for a reaction's path, with the learned potential OrbMol-v2, 2 runs (9 atoms): 208 to 371 s each on 16 vCPUs (AMD EPYC).", "ωB97X-D3(BJ) saddle search and vibrations, and single points in four functionals, in PySCF (9 atoms): 1,387 s on 8 vCPUs (AMD EPYC).", "ωB97X-D3(BJ) relaxation of a complex, its vibrations, and single points in four functionals, in PySCF (9 atoms): 618 s on 8 vCPUs (AMD EPYC).", "CCSD(T) in a triple-zeta basis, and MP2 in that and a quadruple-zeta one, in PySCF (9 atoms): 837 s on 16 vCPUs (Intel Xeon).", "CCSD(T) in a triple-zeta basis, and MP2 in that and a quadruple-zeta one, in PySCF, 4 runs (4 to 5 atoms): 31 to 143 s each on 4 vCPUs (AMD EPYC)."]}